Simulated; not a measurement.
{"formula": "Y3Ag2Sn4", "space_group": "C2/m", "property": "plasma frequency and Fermi velocity", "method": {"name": "r²SCAN", "program": "The DFT code and BoltzTraP2 26.3.1", "known_error": "In our tests on 28 metals, its plasma frequencies missed the measured ones by 13% in the median and were mostly too high, most of all in the magnets Fe and FeSn, at 1.7 and 2.6 times the measured."}, "notes": ["BoltzTraP2 interpolated the bands from 2018 irreducible k-points. The sums over the Fermi surface are at 300 K, without spin–orbit coupling. The plasma frequency is Drude's, unscreened. All electrons are taken to have one mean free path λ, which isn't calculated. Correlations that make electrons heavier are left out."], "caution": "The crystal's structure or ground state is in some doubt; see the notes after the results.", "structure": {"cell": {"a": 11.682, "b": 4.564, "c": 8.854, "beta": 108.5}, "sites": [["Y", "2a", 0, 0, 0], ["Y", "4i", 0.3671, 0, 0.308], ["Ag", "4i", 0.3019, 0, 0.6193], ["Sn", "4i", 0.0655, 0, 0.3818], ["Sn", "4i", 0.2999, 0, 0.9308]], "relaxed_in": "r²SCAN", "starting_structure": "a guess, made by putting other elements into a known structure and scaling its cell"}, "values": {"plasma_frequency_eV": 2.98, "rms_fermi_velocity_1e5_m_per_s": 5.55, "resistivity_times_mean_free_path_1e-16_ohm_m2": 32.0, "lowest_plasma_frequency_eV": 2.44, "highest_plasma_frequency_eV": 3.29, "resistivity_times_mean_free_path_along_best_axis_1e-16_ohm_m2": 27.5, "resistivity_times_mean_free_path_along_worst_axis_1e-16_ohm_m2": 44.0}, "ground_state": {"method": "r²SCAN", "program": "dft", "energy_above_hull_meV_per_atom": 65, "magnetic_order": "none"}, "notes_on_the_results": {"notes": ["The plasma frequency is 3.29 eV along b, 3.13 along a and 2.44 normal to the ab plane, with a root mean square of 2.98. On their own k-mesh, these sums have 0.27 states per eV and atom at the Fermi level.", "The resistivity times λ is 27.5 × 10⁻¹⁶ Ω m² along b, 28.9 at 8° from the normal to the bc plane and 44.0 at 8° from c, with a harmonic mean of 32.0.", "The remaining notes are on the crystal's structure and ground state.", "The crystal's relaxation moved far from the starting structure."]}, "run_times": {"this_property": ["r²SCAN single point with band energies, 8 runs (9 atoms, 240 k-points): from 12 s (bands at 113 k-points) to 26 s (bands at 746 k-points) on 16 vCPUs (AMD EPYC), summing to 2.6 min.", "BoltzTraP2, band interpolation and Boltzmann transport, 4 runs (9 atoms, 5 bands): from 3 s (113 irreducible k-points) to 16 s (2,018 irreducible k-points) on 4 vCPUs (AMD EPYC), summing to 26 s.", "Together these used 44 vCPU-minutes."]}}